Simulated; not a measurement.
{"title": "Diffusion of Mg through HfB₂, as an interstitial", "series": ["Guests in HfB₂, between the sites", "Mg in conducting borides, oxides and phosphides, between the sites"], "method": "Plane-wave PAW DFT in our DFT code, in a neutral periodic cell of the ideal crystal, of fixed size, at 0 K, with no zero-point energy or spin–orbit coupling. The learned potential PET-OMat-S 1.0 proposed starting structures, and gives none of the values. r²SCAN relaxed them with quicker settings: a 2×2×2 k-mesh, a smearing of 0.2 eV, coarser grids, larger cores for a host's late metals, and plane waves that fade out around 390 eV. r²SCAN's energies are single points at those structures, on a 5×5×5 mesh (interpolated from a coarser one) with that cutoff at 390 eV and a search for lower electronic and magnetic states, and are extrapolated from a smearing of 0.1 eV to none. PBEsol, RPBE and optB86b-vdW gave single points on the coarse mesh, with spin only where r²SCAN has moments and with those structures stretched to each one's own lattice, and take r²SCAN's correction for the mesh.", "search": "The potential found 14 forms and tried 65 paths between them. r²SCAN then made 16 relaxations, screened the saddles that could matter by single points, and made 6 climbing-image elastic bands, from bent starts. No saddle's vibrations were calculated. The search lets the guest push out a host atom that stays near, but adds no other defect to the ideal crystal. This is diffusion through the perfect lattice, while in a real film grain boundaries are often much faster.", "definitions": "The migration barrier is the highest saddle of the lowest path found on which the guest can travel without end, over the defect's lowest form. The highest saddle over the guest's own element is the solution energy plus the barrier. The guest comes from hexagonal close-packed Mg. A relaxation volume is by how much the defect would swell the crystal at a fixed shape (which the bulk modulus also assumes), and directions are on the conventional cell's three axes.", "known_errors": "Interstitials' barriers in compounds haven't been checked against measurements. In tests, a final mesh 1.6 times as dense moved 9 barriers by 0.01 eV on average (0.4% of their size, and 0.03 eV at most), and 21 vacancies' formation energies by 0.03 eV on average (1.4% of their size, and 0.13 eV at most). Cells of twice the size moved 14 barriers by 0.09 eV on average (3.0% of their size, and 0.39 eV at most), and 12 vacancies' formation energies by 0.07 eV on average (2.3% of their size, and 0.29 eV at most). VASP in our DFT code's place moved 7 barriers by 0.01 eV on average (0.3% of their size, and 0.02 eV at most), and 4 vacancies' formation energies by 0.01 eV on average (0.3% of their size, and 0.02 eV at most). The search can miss a lower path or form. Of 53 routes that a test searched again, twice as hard and with other potentials, 4 ended with a saddle or a resting form over 0.1 eV lower, and 2 with one that much higher, by up to 23% of the barrier. ", "host": {"name": "HfB₂", "structure": "AlB₂ type", "space_group": "P6/mmm (191)", "r²SCAN lattice constants, Å": [3.137, 3.137, 3.479], "r²SCAN bulk modulus, GPa": 258, "supercell": "192 sites, at least 12.55 Å from their images", "formation energy, eV per atom": {"r²SCAN": -1.07, "PBEsol": -1.08, "RPBE": -0.98, "optB86b-vdW": -1.04}, "r²SCAN mean Bader charges, e": {"Hf": 1.7, "B": -0.85}, "r²SCAN chemical potentials, in eV from the pure elements'": {"Hf-rich": {"Hf": 0.0, "B": -1.6}, "B-rich": {"Hf": -3.21, "B": 0.0}}}, "values": {"migration barrier, eV": {"r²SCAN": 2.53, "PBEsol": 2.28, "RPBE": 2.72, "optB86b-vdW": 2.47}, "solution energy, eV": {"r²SCAN": 11.37, "PBEsol": 11.39, "RPBE": 10.89, "optB86b-vdW": 11.0}, "highest saddle over the guest's own element, eV": {"r²SCAN": 13.91, "PBEsol": 13.67, "RPBE": 13.61, "optB86b-vdW": 13.47}, "directions": "That barrier is for travel within the (0 0 1) plane or any equivalent.", "migration barrier in all three dimensions, eV": {"r²SCAN": 3.2, "PBEsol": 2.92, "RPBE": 3.23, "optB86b-vdW": 3.08}, "with the guest never resting on a host atom's site": {"lowest such form over the lowest of all, eV": {"r²SCAN": 2.0, "PBEsol": 1.75, "RPBE": 2.24, "optB86b-vdW": 1.97}, "migration barrier from that form, eV": {"r²SCAN": 0.54, "PBEsol": 0.52, "RPBE": 0.48, "optB86b-vdW": 0.5}}, "agreement": "r²SCAN, PBEsol, RPBE and optB86b-vdW put the migration barrier from 2.28 to 2.72 eV, a spread of 17% of r²SCAN's value."}, "rates": {"about": "Each is log₁₀ of a rate in s⁻¹, as ν exp(−E/kT) with that functional's energy. ν is 5.6 THz, the frequency in a sine-shaped well of the limiting hop's r²SCAN height, length and mass. That leaves out the entropy and the number of equivalent hops, which can add two or more decades, and an error of 0.1 eV is 0.75 decades at 400 °C.", "one interstitial's passages over the highest saddle": {"100 °C": {"r²SCAN": -21.5, "PBEsol": -18.0, "RPBE": -24.0, "optB86b-vdW": -20.6}, "400 °C": {"r²SCAN": -6.2, "PBEsol": -4.3, "RPBE": -7.6, "optB86b-vdW": -5.7}, "800 °C": {"r²SCAN": 0.8, "PBEsol": 2.0, "RPBE": -0.0, "optB86b-vdW": 1.2}}}, "the lowest form, in r²SCAN": {"form": "The guest is on a site of B, 0.03 Å from its centre. Empty or shared site: B (1.8 Å from the guest). An atom of B (2.1 Å from the guest) lies off the sites, 1.42 Å from an atom of B. An atom of B (2.1 Å from the guest) lies off the sites, 1.42 Å from an atom of B.", "guest's nearest atoms' distances, Å": {"B": [2.05, 2.05, 2.09, 2.1], "Hf": [2.6, 2.6, 2.64, 2.64, 2.64, 2.64]}, "guest's moment, μB": 0.0, "relaxation volume, Å³": 26.1, "atoms around the guest (x y z from it, Å)": "B 1.78 -1.03 0.00; B -1.78 -1.03 0.00; B -0.71 1.97 0.00; B 0.71 1.97 0.00; Hf 0.00 -1.89 -1.79; Hf 0.00 -1.89 1.79; Hf 1.70 0.89 -1.81; Hf 1.70 0.89 1.81; Hf -1.70 0.89 1.81; Hf -1.70 0.89 -1.81; B 1.60 -2.76 0.00; B -1.60 -2.76 0.00; B 3.22 -0.04 0.00; B -3.22 -0.04 0.00; B -1.96 2.81 0.00; B 1.96 2.81 0.00; B 0.00 -0.03 -3.45; B 0.00 -0.03 3.45"}, "the highest saddle, in r²SCAN": {"on a hop in which": "the guest moves 1.82 Å", "guest's nearest atoms' distances, Å": {"Hf": [2.1, 2.1, 2.72, 2.72], "B": [2.11, 2.11, 2.11, 2.11]}, "guest's Bader charge, e": 1.46, "guest's Bader volume, Å³": 4.1, "guest's moment, μB": 0.0, "relaxation volume, Å³": 19.6, "atoms around the guest (x y z from it, Å)": "Hf 1.05 1.81 -0.01; Hf -1.05 -1.81 -0.01; B -0.81 0.47 1.89; B 0.81 -0.47 1.89; B 0.81 -0.47 -1.90; B -0.81 0.46 -1.90; Hf 2.35 -1.36 -0.01; Hf -2.35 1.36 -0.01; B -0.76 2.29 1.74; B 0.76 -2.29 1.74; B 2.36 0.48 1.75; B -2.36 -0.48 1.75; B -0.76 2.29 -1.76; B 0.76 -2.29 -1.76; B 2.36 0.48 -1.76; B -2.36 -0.48 -1.76"}, "path": {"about": "Energies here are r²SCAN's with the quicker settings, over form A, which is the lowest with the final ones. These hops can be repeated without end, and each round advances the guest by 1.57 Å along [1 0 0] on average.", "forms": {"A": {"energy, eV": 0.0, "form": "The guest is on a site of B, 0.03 Å from its centre. Empty or shared site: B (1.8 Å from the guest). An atom of B (2.1 Å from the guest) lies off the sites, 1.42 Å from an atom of B. An atom of B (2.1 Å from the guest) lies off the sites, 1.42 Å from an atom of B."}, "B": {"energy, eV": 1.97, "form": "The guest lies off the sites, 1.74 Å from the nearest."}}, "hops": [{"from": "B", "to": "B", "in which": "the guest moves 1.82 Å", "top, eV": 2.49}]}, "run_times": ["r²SCAN relaxation of the perfect supercell, in our DFT code (192 atoms): 156 s on 16 vCPUs (AMD EPYC).", "r²SCAN single points at the full cutoff, on the fine mesh with a search for lower electronic states, and on the coarse mesh, in our DFT code (192 atoms): 618 s on 32 vCPUs (AMD EPYC).", "single points in PBEsol, RPBE, optB86b-vdW, in our DFT code (192 atoms): 311 s on 8 vCPUs (AMD EPYC).", "relaxations of a reference crystal or molecule in each functional, in our DFT code, 8 runs (2 to 36 atoms): 6 to 49 s each on 8 vCPUs (AMD EPYC).", "a search for forms and paths with the learned potential PET-OMat-S 1.0, which only proposes structures (193 atoms): 2,505 s on 8 vCPUs (Intel Xeon).", "a stretch of the search for the lowest path, which is many r²SCAN relaxations and elastic bands, in our DFT code (193 atoms): 330 s on one H100.", "r²SCAN single points at the full cutoff, on the fine mesh with a search for lower electronic states, and on the coarse mesh, in our DFT code, 4 runs (193 atoms): 43 to 45 s each on one H100.", "single points in PBEsol, RPBE, optB86b-vdW, in our DFT code (193 atoms): 36 s on one H100."]}